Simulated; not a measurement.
{"formula": "FrS3", "space_group": "P-1", "property": "Bader charges", "method": {"name": "r²SCAN+rVV10, with Bader's analysis of the density", "program": "our DFT code", "known_error": "In our tests on over 100 crystals, our DFT code's and VASP's mean charges of an element differed by 0.01 e in the median, and by about 0.3 e at most, in perchlorates, where our DFT code's match a calculation with all the electrons."}, "notes": ["Sites are numbered by element in the order of the structure's list, and are given only where an element's atoms differ by 0.05 e or more.", "A Bader charge is not an oxidation state: in a salt it's usually smaller, and in an alloy it also counts how the atoms share the space.", "Our own script averages the atoms' charges, and gives any maximum of the density on a bond between two like atoms of a non-metal or metalloid to those atoms.", "The values leave out spin–orbit coupling.", "The remaining notes are on the crystal's structure and ground state.", "Nearly all the compounds of Fr from which the hull is built are copies of like elements' compounds, so a missing competing phase is likelier than usual.", "The gap in r²SCAN+rVV10 is typically 20 to 30% too narrow, by our tests."], "structure": {"cell": {"a": 4.658, "b": 9.211, "c": 11.81, "alpha": 85.35, "beta": 84.91, "gamma": 89.64}, "sites": [["Fr", "2i", 0.049, 0.3262, 0.4029], ["Fr", "2i", 0.0974, 0.6947, 0.1124], ["S", "2i", 0.2086, 0.0117, 0.7093], ["S", "2i", 0.3597, 0.2084, 0.1341], ["S", "2i", 0.3628, 0.9688, 0.8701], ["S", "2i", 0.4206, 0.6116, 0.8332], ["S", "2i", 0.4727, 0.3484, 0.6474], ["S", "2i", 0.5001, 0.1373, 0.604]], "relaxed_in": "r²SCAN+rVV10", "starting_structure": "a guess, made by putting other elements into another crystal's structure, with its cell estimated from like compounds, by learned potentials and a fit to DFT's volumes"}, "values": {"mean_charges_e": {"Fr": 0.83, "S": -0.28}, "charges_of_unlike_sites_e": {"S1": -0.1, "S2": -0.12, "S3": -0.15, "S4": -0.57, "S5": -0.6, "S6": -0.13}, "mean_basin_volumes_Å3": {"Fr": 41.3, "S": 28.1}}, "ground_state": {"method": "r²SCAN+rVV10", "program": "our DFT code", "energy_above_hull_meV_per_atom": 0, "magnetic_order": "none"}, "run_times": {"this_property": ["Our DFT code, r²SCAN+rVV10 single point with Bader charges (16 atoms, 84 k-points): 32 s on 16 vCPUs (Intel Xeon)."]}}